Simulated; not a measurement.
{"property": "local vibrational modes of a defect", "host": "4H-SiC", "formula": "SiC", "defect": "an interstitial C paired with an interstitial H", "symbol": "C_i–H_i", "charge": "0", "space_group_of_the_host": "P6_3mc", "series": ["Local modes of an interstitial H paired with another defect, in 4H-SiC", "Local modes of C_i–H_i in 4H-SiC, by charge", "Local modes of C_i–H_i(0) across hosts"], "method": "Every value is calculated by DFT, and not measured, in the plane-wave PAW program VASP 6.6.1, and is in the meta-GGA r²SCAN unless it's under another method's name. The cell has 96 sites, on the lattice of r²SCAN in our DFT code, with one mean-value k-point, a cutoff of 500 eV and the PAW files C_GW_new, H_GW and Si. Each run began with a rough one in PBEsol. The form and spin that it starts from were the lowest at this charge in HSE06, in a search of many sites, shapes and spins in our DFT code, on an earlier build, in which this charge is stable for some Fermi levels. That leaves out states whose carrier spreads into the host's bands. Such a search misses a lower form in about 4% of cases. r²SCAN relaxed that start, and moved each light atom (H#2 and C#1) by ±0.02 Å along three axes. The other force constants began as the perfect supercell's in r²SCAN, with guessed springs for new bonds. Those that a local mode needs were then calculated, by further moves along it, until at least 95% of it lay along calculated moves. That analysis is by our own code. To compare methods, the screened hybrid HSE06 and the GGAs PBEsol and RPBE were each set to relax the defect in that cell, and to move it there along the highest of those modes, up to three (only the highest of a degenerate set), allowing for a small change in their shape. All keep that one lattice. Each method's own would change its values. A stretch's anharmonic levels solve Schrödinger's equation on r²SCAN's curve along that mode alone. That leaves out its coupling to bends, rotation and the neighbours' own motion, which matters most for H between two atoms or in a strong hydrogen bond. There is no dispersion term, spin–orbit coupling, temperature or zero-point expansion of the lattice.", "lab_check": "For modes of H, r²SCAN passed a check against 43 measured lines, mostly stretches, in Si, Ge, III–V and II–VI compounds and oxides. Taking the anharmonic fundamental where one is given, it was 3.3% off on average and 12% at worst, and its changes between defects in one host were 15% off, with the right sign in all 61 that were over 3%. Ten of those stretches have only a harmonic value, which was 5% too high on average. With the same anharmonic shifts, HSE06 was about 4% off (mostly too high), PBEsol 6% (mostly too low) and RPBE 3%. For modes of heavier atoms, r²SCAN passed a check against 45 measured lines in semiconductors, with none in an oxide. It found no mode for one. Its harmonic values of the rest were 2.0% off on average and 9% at worst, and its changes between defects in one host were 8% off, with the right sign in 269 of the 270 that were over 3%. HSE06 was about 2% off, and PBEsol and RPBE 3 to 4% too low. Over both H and heavier atoms, 45 isotope shifts were 4.6% off. Most of the measured lines were read in abstracts, reviews and tables, and no mode in a gap of the host's bands was among them.", "known_error": "In 95 defects in oxides, nitrides and other crystals with wide gaps, a cell of about twice this size changed local modes by 0.5% on average and 2.6% at most, but for one that relaxed otherwise. A 2×2×2 k-mesh changed those of about 120 defects by 0.2% on average and 3% at most. Harder PAW files at 950 eV changed 115 defects' modes by 0.5% on average and 7% at most. Moving every atom changed three defects' by at most 0.2%. A mode near a band's edge can count as local in one cell and not in another, and one can be missed if it's weakly localised, above all in a gap, or if it lies mostly on a displaced neighbour. Under 1,000 cm⁻¹ HSE06's values, which come from its forces, are now and then rough. ", "definitions": "A local mode here lies outside the perfect crystal's phonon bands (over 1% above their top, or in a gap and 2.5% clear of them), and has at least 30% of its kinetic energy on the light atoms and their neighbours. The defect's other atoms may have modes of their own, which are given apart, and only where they were calculated and lie over 2% above the bands. The point group is that of the atoms within about 3 Å of the defect, to 0.05 Å. Modes that it makes degenerate are given as one, at their mean, since the cell's shape and its k-points can split them, and can lower the point group too. Wavenumbers are harmonic unless they're called anharmonic, and are for each element's commonest isotope. Whether a mode shows in infrared absorption or Raman scattering isn't calculated. A light atom's force constants and own wavenumbers are with every other atom held, along its three principal axes, and aren't lines of a spectrum. Its quartiles are those of the wavenumbers among which its kinetic energy along that axis is shared once all atoms move. Inside the host's bands these are rough, since they rest mostly on the perfect crystal's force constants, and are no sharp lines. A small v is a vacancy.", "structure_in_r²SCAN": {"shape": "One H lies between the sites, with 1 C at 1.09 Å. One C lies 0.79 Å from a 4-fold site of C, with 1 H at 1.09 Å, 1 C at 1.40 Å and 2 Si at 1.81 Å. Those two atoms are 1.09 Å apart. Of the host's other atoms, these have drawn apart: C–Si from 1.88 to 2.59 Å and C–Si from 1.88 to 2.58 Å.", "point_group": "Cs", "atoms_Å": {"C#1": "0.000 0.000 0.000", "H#2": "0.608 0.349 -0.841", "C#3": "-1.141 -0.642 -0.494", "Si#4": "1.111 -1.281 0.627", "Si#5": "-0.558 1.603 0.624", "Si#6": "-2.398 -1.378 0.495", "Si#7": "-0.816 -0.462 -2.236", "C#8": "2.569 -0.381 -0.105", "C#9": "0.950 2.422 -0.104"}, "largest_force_left_eV/Å": 0.007}, "electrons_in_r²SCAN": {"net_spin_μB": 1, "moments_in_the_atoms'_spheres_μB": {"C#1": 0.05, "C#3": 0.35}, "least_gap_within_one_spin_at_the_k_point_eV": 1.84, "energies_of_other_net_spins_above_it_unrelaxed_eV": {"3 μB": 2.98}}, "top_of_the_host's_phonon_bands_in_r²SCAN": "956 cm⁻¹, from the force constants of a perfect cell of 160 sites. Those lack the long-range field of the longest longitudinal optical waves, which may lie higher, or in a gap. Without that field a gap among the optical bands can also close, and a mode in it then isn't listed.", "local_modes": [{"r²SCAN_wavenumber_cm⁻¹": 2919, "degeneracy": 1, "lies": "205% above the host's phonon bands", "motion": "It mainly stretches C#1–H#2.", "shares_of_its_kinetic_energy": {"H#2": 0.93, "C#1": 0.07}, "moves_for_a_longest_of_1": {"C#1": "-0.04 -0.02 0.06", "H#2": "0.58 0.33 -0.74"}, "changes_of_bonds_with_those_moves": {"C#1–H#2": 1.08}, "direction_of_H#2's_move": "42° from the c axis", "isotopes_in_r²SCAN": [{"change": "D in place of H at H#2", "wavenumber_cm⁻¹": 2136, "shift_cm⁻¹": -783.2, "ratio_of_H's_to_D's": 1.367}, {"change": "¹³C in place of ¹²C at C#1", "wavenumber_cm⁻¹": 2912, "shift_cm⁻¹": -7.5}], "anharmonic_in_r²SCAN": {"fundamental_cm⁻¹": 2759, "change_from_the_harmonic_%": -5.5, "first_overtone_cm⁻¹": 5358, "fundamental_with_D_cm⁻¹": 2050, "ratio_of_H's_to_D's": 1.346, "change_in_C#1–H#2_in_Å_and_energy_in_eV": ["-0.283 2.228", "-0.142 0.398", "0.000 0.000", "0.142 0.219", "0.283 0.664", "0.425 1.153", "0.567 1.620"]}, "by_method_cm⁻¹": {"r²SCAN": 2919, "HSE06": 2939, "PBEsol": 2769, "RPBE": 2817}, "methods'_range_as_%_of_their_mean": 6.0}, {"r²SCAN_wavenumber_cm⁻¹": 1481, "degeneracy": 1, "lies": "55% above the host's phonon bands", "motion": "H#2 moves across its bond to C#1: a bend, or wag.", "shares_of_its_kinetic_energy": {"H#2": 0.73, "C#3": 0.22, "C#1": 0.04}, "moves_for_a_longest_of_1": {"C#1": "0.06 0.03 -0.03", "H#2": "0.68 0.38 0.63", "C#3": "-0.13 -0.08 0.03"}, "changes_of_bonds_with_those_moves": {"C#1–C#3": 0.19}, "direction_of_H#2's_move": "51° from the c axis", "isotopes_in_r²SCAN": [{"change": "D in place of H at H#2", "no_value": "It then mixes with other modes, or no longer counts as local."}, {"change": "¹³C in place of ¹²C at C#1", "wavenumber_cm⁻¹": 1478, "shift_cm⁻¹": -2.3}, {"change": "¹³C in place of ¹²C at C#3", "wavenumber_cm⁻¹": 1471, "shift_cm⁻¹": -10.1}], "by_method_cm⁻¹": {"r²SCAN": 1481, "HSE06": 1475, "PBEsol": 1424, "RPBE": 1434}, "methods'_range_as_%_of_their_mean": 3.9}, {"r²SCAN_wavenumber_cm⁻¹": 1404, "degeneracy": 1, "lies": "47% above the host's phonon bands", "motion": "It's shared by C#1 and H#2.", "shares_of_its_kinetic_energy": {"C#1": 0.42, "C#3": 0.4, "H#2": 0.17}, "moves_for_a_longest_of_1": {"C#1": "0.36 0.19 0.20", "H#2": "-0.62 -0.35 -0.70", "C#3": "-0.37 -0.21 -0.14"}, "changes_of_bonds_with_those_moves": {"C#1–C#3": 0.89, "C#1–Si#4": -0.16, "C#1–Si#5": -0.13}, "direction_of_C#1's_move": "64° from the c axis", "isotopes_in_r²SCAN": [{"change": "D in place of H at H#2", "no_value": "It then mixes with other modes, or no longer counts as local."}, {"change": "¹³C in place of ¹²C at C#1", "wavenumber_cm⁻¹": 1381, "shift_cm⁻¹": -22.8}, {"change": "¹³C in place of ¹²C at C#3", "wavenumber_cm⁻¹": 1379, "shift_cm⁻¹": -24.0}], "by_method_cm⁻¹": {"r²SCAN": 1404, "HSE06": 1416, "PBEsol": 1355, "RPBE": 1369}, "methods'_range_as_%_of_their_mean": 4.4}, {"r²SCAN_wavenumber_cm⁻¹": 1170, "degeneracy": 1, "lies": "22% above the host's phonon bands", "motion": "H#2 moves across its bond to C#1: a bend, or wag.", "shares_of_its_kinetic_energy": {"H#2": 0.89, "C#1": 0.09}, "moves_for_a_longest_of_1": {"C#1": "0.05 -0.08 0.00", "H#2": "-0.49 0.87 0.00"}, "direction_of_H#2's_move": "90° from the c axis", "isotopes_in_r²SCAN": [{"change": "D in place of H at H#2", "no_value": "It then mixes with other modes, or no longer counts as local."}, {"change": "¹³C in place of ¹²C at C#1", "wavenumber_cm⁻¹": 1166, "shift_cm⁻¹": -3.7}]}, {"r²SCAN_wavenumber_cm⁻¹": 1049, "degeneracy": 1, "lies": "10% above the host's phonon bands", "motion": "It's mostly a motion of other atoms, with under a tenth of its kinetic energy on H#2 and C#1.", "shares_of_its_kinetic_energy": {"C#3": 0.69, "Si#7": 0.09, "Si#6": 0.08, "H#2": 0.06, "C#1": 0.04}, "moves_for_a_longest_of_1": {"C#1": "0.20 0.07 0.10", "H#2": "0.68 0.38 0.63", "C#3": "0.29 0.17 -0.93", "Si#6": "-0.15 -0.09 0.15", "Si#7": "-0.06 -0.03 0.23", "C#8": "-0.11 0.03 -0.04", "C#9": "-0.02 -0.09 -0.03"}, "changes_of_bonds_with_those_moves": {"C#1–C#3": 0.25, "C#1–Si#4": -0.12}, "isotopes_in_r²SCAN": [{"change": "D in place of H at H#2", "no_value": "It then mixes with other modes, or no longer counts as local."}, {"change": "¹³C in place of ¹²C at C#1", "wavenumber_cm⁻¹": 1047, "shift_cm⁻¹": -1.7}, {"change": "¹³C in place of ¹²C at C#3", "wavenumber_cm⁻¹": 1021, "shift_cm⁻¹": -28.0}]}, {"r²SCAN_wavenumber_cm⁻¹": 986, "degeneracy": 1, "lies": "3% above the host's phonon bands, but so near them that the longest longitudinal optical waves, which the cell lacks, may reach it", "shares_of_its_kinetic_energy": {"C#1": 0.55, "C#9": 0.08, "Si#4": 0.08, "C#8": 0.08, "Si#5": 0.07, "H#2": 0.05}, "moves_for_a_longest_of_1": {"C#1": "0.46 -0.82 -0.01", "H#2": "0.47 -0.88 -0.02", "C#3": "0.03 -0.05 0.04", "Si#4": "-0.09 0.19 -0.10", "Si#5": "-0.12 0.17 0.10", "C#8": "-0.34 0.05 -0.05", "C#9": "0.13 0.33 0.05"}, "changes_of_bonds_with_those_moves": {"C#1–Si#4": -1.08, "C#1–Si#5": 1.09}, "direction_of_C#1's_move": "90° from the c axis", "isotopes_in_r²SCAN": [{"change": "D in place of H at H#2", "no_value": "It then mixes with other modes, or no longer counts as local."}, {"change": "¹³C in place of ¹²C at C#1", "wavenumber_cm⁻¹": 966, "shift_cm⁻¹": -19.9}]}, {"r²SCAN_wavenumber_cm⁻¹": 679, "degeneracy": 1, "lies": "in the gap between the host's phonon bands, from 627 to 740 cm⁻¹", "shares_of_its_kinetic_energy": {"C#1": 0.32, "Si#4": 0.11, "Si#5": 0.11, "C#3": 0.1, "Si#7": 0.1, "Si#6": 0.03, "H#2": 0.02}, "moves_for_a_longest_of_1": {"C#1": "-0.27 -0.17 -0.95", "H#2": "-0.20 -0.13 -0.89", "C#3": "-0.38 -0.22 -0.35", "Si#4": "0.24 -0.23 0.19", "Si#5": "-0.07 0.33 0.19", "Si#6": "0.16 0.09 -0.09", "Si#7": "0.02 0.01 0.37", "C#8": "-0.06 0.06 0.09", "C#9": "0.03 -0.08 0.09"}, "changes_of_bonds_with_those_moves": {"C#1–Si#4": 0.76, "C#1–Si#5": 0.77}, "direction_of_C#1's_move": "19° from the c axis", "isotopes_in_r²SCAN": [{"change": "D in place of H at H#2", "wavenumber_cm⁻¹": 670, "shift_cm⁻¹": -8.3, "ratio_of_H's_to_D's": 1.012}, {"change": "¹³C in place of ¹²C at C#1", "wavenumber_cm⁻¹": 670, "shift_cm⁻¹": -8.4}]}], "light_atoms_in_r²SCAN": [{"atom": "H#2", "neighbours_Å": {"C#1": 1.095}, "principal_axes": [{"axis": "-0.59 -0.33 0.74", "force_constant_eV/Å²": 29.6, "own_wavenumber_cm⁻¹": 2824, "quartiles_cm⁻¹": [2920, 2920, 2920]}, {"axis": "-0.64 -0.36 -0.68", "force_constant_eV/Å²": 7.43, "own_wavenumber_cm⁻¹": 1416, "quartiles_cm⁻¹": [1400, 1480, 1480]}, {"axis": "-0.49 0.87 0.01", "force_constant_eV/Å²": 4.82, "own_wavenumber_cm⁻¹": 1140, "quartiles_cm⁻¹": [1170, 1170, 1170]}], "harmonic_zero_point_energy_saved_by_D_meV": 96}, {"atom": "C#1", "neighbours_Å": {"H#2": 1.095, "C#3": 1.399, "Si#4": 1.808, "Si#5": 1.809}, "principal_axes": [{"axis": "-0.88 -0.47 -0.04", "force_constant_eV/Å²": 50.3, "own_wavenumber_cm⁻¹": 1068, "quartiles_cm⁻¹": [470, 680, 1400]}, {"axis": "0.03 -0.14 0.99", "force_constant_eV/Å²": 37.1, "own_wavenumber_cm⁻¹": 917, "quartiles_cm⁻¹": [480, 650, 680]}, {"axis": "-0.47 0.87 0.14", "force_constant_eV/Å²": 35.6, "own_wavenumber_cm⁻¹": 898, "quartiles_cm⁻¹": [860, 990, 990]}]}], "bonds_by_method_Å": {"C#1–H#2": {"r²SCAN": 1.095, "HSE06": 1.097, "PBEsol": 1.115, "RPBE": 1.107}}, "host_crystal": {"primitive_cell_Å": ["3.0779 0.0000 0.0000", "-1.5390 2.6655 0.0000", "0.0000 0.0000 10.0772"], "supercell_matrices": {"96 sites": [[4, 2, 0], [-2, 2, 0], [1, 2, 1]]}}, "run_times": ["r²SCAN relaxation, force constants and local modes, in VASP, in the small cell (98 atoms): 6,035 s on 16 vCPUs (AMD EPYC).", "HSE06 relaxation and displacements, in VASP, in the small cell (98 atoms): 3,368 s on 32 vCPUs (AMD EPYC).", "PBEsol relaxation and displacements, in VASP, in the small cell (98 atoms): 888 s on 16 vCPUs (AMD EPYC).", "RPBE relaxation and displacements, in VASP, in the small cell (98 atoms): 773 s on 16 vCPUs (AMD EPYC).", "r²SCAN single point at another spin, in VASP, in the small cell (98 atoms): 105 s on 16 vCPUs (AMD EPYC)."]}